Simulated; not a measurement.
{"formula": "Fr2RbGdF6", "space_group": "Fm-3m", "property": "Bader charges", "method": {"name": "r²SCAN, with Bader's analysis of the density", "program": "our DFT code", "known_error": "In our tests on over 100 crystals, our DFT code's and VASP's mean charges of an element differed by 0.01 e in the median, and by about 0.3 e at most, in perchlorates, where our DFT code's match a calculation with all the electrons."}, "notes": ["A Bader charge is not an oxidation state: in a salt it's usually smaller, and in an alloy it also counts how the atoms share the space.", "Our own script averages the atoms' charges, and gives any maximum of the density on a bond between two like atoms of a non-metal or metalloid to those atoms.", "The values leave out spin–orbit coupling.", "The remaining notes are on the crystal's structure and ground state.", "Nearly all the compounds of Fr from which the hull is built are copies of like elements' compounds, so a missing competing phase is likelier than usual.", "The gap of a halide in r²SCAN is typically 25 to 35% too narrow, by our tests.", "With spin–orbit coupling a gap in r²SCAN is usually too narrow, so it needn't be nearer the real one than the gap without.", "r²SCAN can choose the wrong magnetic order, or give one to a crystal that really has none."], "caution": "The crystal's structure or ground state is in some doubt; see the notes after the results.", "structure": {"cell": {"a": 9.783}, "sites": [["Fr", "8c", 0.25, 0.25, 0.25], ["Rb", "4a", 0, 0, 0], ["Gd", "4b", 0.5, 0.5, 0.5], ["F", "24e", 0.2739, 0, 0]], "relaxed_in": "r²SCAN", "starting_structure": "a guess, made by putting other elements into another crystal's structure, with its cell estimated from like compounds, by learned potentials and a fit to DFT's volumes"}, "values": {"mean_charges_e": {"Fr": 0.94, "Rb": 0.9, "Gd": 2.29, "F": -0.84}, "mean_basin_volumes_Å3": {"Fr": 42.9, "Rb": 24.2, "Gd": 14.4, "F": 18.3}}, "ground_state": {"method": "r²SCAN", "program": "our DFT code", "energy_above_hull_meV_per_atom": 0, "magnetic_order": "ferromagnetic", "kind_of_order_is_decided_in_this_method": false}, "notes_on_the_results": {"notes": ["The remaining notes are on the crystal's structure and ground state.", "The magnetic order is undecided, since the lowest states are too close to rank with confidence.", "The gap depends on the order: in r²SCAN and on the same k-points, another state, with opposed spins and no net moment, has a gap that is 0.07 eV wider."]}, "run_times": {"this_property": ["Our DFT code, r²SCAN single point with Bader charges (10 atoms, 6×6×6 k-mesh, spin-polarised): 42 s on 4 vCPUs (Intel Xeon)."]}}